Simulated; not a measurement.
{"subject": "a clean grain boundary", "material": "TiC (rock salt)", "boundary": "Σ3 (55-1)/(117)[1-10] asymmetric tilt boundary", "method": "Plane-wave PAW DFT in our DFT code, at 0 K, without vibrations or spin–orbit coupling. The cell is a periodic bicrystal of 86 atoms, with two equivalent boundaries about 13 Å apart. r²SCAN relaxed its atoms (to 0.01 eV/Å, from a shaken start in place of the program's test for saddles) and its third vector, with the other two held at r²SCAN's bulk lattice. The boundary's energy is the bicrystal's excess over the perfect crystal, on the same k-points in the plane. The work of separation is the energy to part one boundary into two faces in the same repeat, so it has no plastic work and no larger reconstruction. The faces are as the cut leaves them, and may keep part of the boundary. r²SCAN relaxed the faces on a coarser mesh, and their energy is on the bicrystal's. The values in PBEsol and RPBE are single points on r²SCAN's structures, scaled evenly to each method's own bulk volume. The bicrystal's mesh has 96 k-points, a Gaussian smearing of 0.15 eV is extrapolated to none, and the smooth cutoff's middle is 450 eV in r²SCAN, 450 eV in PBEsol and 450 eV in RPBE. The search for lower electronic states was on for these energies.", "search": "Potentials only proposed the structures. 1,187 trials, many with annealing, varied the grains' slide and the boundary's number of atoms, in repeats of up to 2 coincidence cells, at the crystal's own composition. Most ran on the learned potential NEP89, and the learned potential PET-MAD ranked the best. The first two searches, which were independent, ended on the same energy. r²SCAN relaxed 4 candidates, and this is the lowest that ended soundly, or the simplest within 0.003 J/m² plus 0.7% of it. The cut is the weakest that the potential found among 76 flat and wavy ones.", "lab_check": "Our energies of conducting compounds' boundaries have no lab check, as we found no usable measurement.", "our_tests": "These are of samples from all our crystals. Of 62 boundaries searched again, about three times as long and from other seeds, 4 fell by 3 to 5% in energy and no other by over 1%. In 30, grains 1.7 times as thick changed the energy by 1.3% on average (at most 6.5%), and the excess volume by 0.03 Å (10% of its mean). Relaxing 13 again, with no symmetry and the program's own tolerances and test for saddles, left 12 within 0.5%, while one grain of the other transformed. On six, VASP's r²SCAN was within 3% of our DFT code's in the work of separation, and in the energy within 4%, or 0.003 J/m² for a twin of 0.02.", "doubts": ["Its work of separation is an upper bound, as a larger repeat or a further search may find a weaker cut."], "geometry": {"disorientation_deg": 60.0, "lower_grain's_directions": {"x": "[1-10]", "y": "[-1 -1 -10]"}, "r²SCAN_lattice_constants_A": [4.328, 4.328, 4.328], "in_series": ["the misorientation of the (111) twin, on other planes through [1-10], at 43.3° (the plane's inclination to (111))"]}, "boundary_energy_J_m2": {"r²SCAN": 2.083, "PBEsol": 1.987, "RPBE": 1.736}, "work_of_separation_J_m2": {"r²SCAN": 3.69, "PBEsol": 4.07, "RPBE": 3.02}, "agreement": "The methods agree on the sign of the boundary's energy, and span 17% of r²SCAN's value. The methods agree on the sign of the work of separation, and span 28% of r²SCAN's value.", "r²SCAN_plain_faces": {"about": "r²SCAN relaxed the perfect crystal's slab, 14 Å thick or more and in its smallest repeat, at the flat cut on this plane that the potential found weakest. Where the grains' planes differ, it's the mean of their two slabs. They weren't rebuilt, and here lie well above the faces that the boundary's own cut leaves. The work to those faces is the work of that cleaving less the boundary's energy.", "work_of_cleaving_the_perfect_crystal_J_m2": 7.02, "work_of_separation_to_those_faces_J_m2": 4.94}, "r²SCAN_form": {"about": "A bond joins unlike atoms within 2.7 Å, so any between like atoms go uncounted. An atom is disturbed if its nearest shells, of twelve or more atoms, lie, as a root mean square, over a tenth of the shortest bond from their places in either grain. A hole's radius is the distance from its middle to the nearest nucleus. Counts are for one boundary.", "excess_volume_A3_per_A2": 0.25, "repeat_in_coincidence_cells": 1, "repeat's_area_A2": 33.4, "the_boundary's_plane_is": "no mirror or glide plane", "disturbed_atoms_per_nm2": 53.8, "net_bonds_missing_per_nm2": 15.0, "bonds_cut_in_separation_per_nm2": 20.9, "shortest_distances_A": {"bicrystal": {"C–C": 1.39, "C–Ti": 2.01, "Ti–Ti": 2.85}, "bulk": {"C–C": 3.06, "C–Ti": 2.16, "Ti–Ti": 3.06}}, "roomiest_hole's_radius_A": {"bicrystal": 2.06, "bulk": 1.87}}, "r²SCAN_sites": {"about": "The 12 most disturbed of the boundary's unlike sites, and then the bulk's.", "columns": ["element", "height_over_the_boundary_A", "in_each_repeat", "bonds", "shortest_bond_A", "mean_bond_A", "voronoi_volume_A3", "bader_charge_e"], "rows": [["C", -0.28, 1, 3, 2.13, 2.38, 9.5, -0.71], ["C", -1.41, 1, 4, 2.18, 2.25, 10.3, -1.06], ["Ti", 0.41, 1, 5, 2.03, 2.12, 11.2, 1.65], ["Ti", -1.46, 1, 5, 2.03, 2.12, 11.0, 1.63], ["Ti", -1.97, 1, 5, 2.05, 2.11, 12.4, 1.6], ["C", 1.11, 1, 5, 2.15, 2.2, 8.6, -1.2], ["C", 1.32, 1, 7, 2.18, 2.38, 12.0, -1.95], ["Ti", 1.4, 1, 5, 2.1, 2.18, 11.9, 1.68], ["C", 0.65, 1, 6, 2.1, 2.12, 9.5, -1.89], ["Ti", -0.66, 1, 5, 2.03, 2.27, 12.9, 1.55], ["C", -0.93, 1, 6, 2.03, 2.16, 10.1, -1.9], ["Ti", 2.19, 1, 5, 2.01, 2.15, 11.2, 1.67], ["Ti", "bulk", null, 6, 2.16, 2.16, 10.1, 1.79], ["C", "bulk", null, 6, 2.16, 2.16, 10.1, -1.79]]}, "r²SCAN_other_forms": [{"repeat_in_coincidence_cells": 1, "boundary_energy_J_m2": 2.089, "excess_volume_A3_per_A2": 0.27}, {"repeat_in_coincidence_cells": 2, "boundary_energy_J_m2": 2.157, "excess_volume_A3_per_A2": 0.43}], "r²SCAN_structure": {"about": "The relaxed bicrystal, in Cartesian Å. One boundary lies at z = 13.28, and the other at about 1.", "cell": [[3.06, 0.0, 0.0], [1.53, 10.927, 0.0], [0.0, 2.595, 26.566]], "atoms": ["Ti 1.53 10.82 0.21", "C 3.06 9.40 0.45", "Ti 1.53 7.92 0.68", "C 1.53 1.49 1.38", "Ti 3.06 5.22 1.76", "C 3.06 7.23 2.02", "C 1.53 0.67 2.50", "Ti 3.06 9.42 2.56", "Ti 1.53 2.79 3.07", "C 1.53 4.91 3.13", "Ti 1.53 7.07 3.59", "C 1.53 9.23 3.89", "Ti 3.06 0.45 4.22", "C 3.06 2.57 4.42", "Ti 3.06 4.73 4.79", "C 3.06 6.84 5.07", "Ti 3.06 8.99 5.43", "C 3.06 11.15 5.66", "Ti 1.53 2.37 6.01", "C 1.53 4.50 6.26", "Ti 1.53 6.63 6.58", "C 1.53 8.78 6.90", "Ti 1.53 10.93 7.19", "C 3.06 2.15 7.48", "Ti 3.06 4.29 7.80", "C 3.06 6.42 8.12", "Ti 3.06 8.56 8.37", "C 3.06 10.70 8.72", "Ti 1.53 1.94 8.95", "C 1.53 4.08 9.32", "Ti 1.53 6.20 9.59", "C 1.53 8.36 9.96", "Ti 1.53 10.48 10.16", "C 3.06 1.69 10.49", "Ti 3.06 3.85 10.79", "C 3.06 6.02 11.25", "Ti 3.06 8.14 11.31", "Ti 1.53 1.51 11.82", "C 3.06 10.26 11.88", "C 1.53 3.70 12.36", "Ti 1.53 5.71 12.62", "C 3.06 9.43 13.00", "Ti 3.06 3.00 13.70", "C 1.53 1.52 13.94", "Ti 1.53 11.03 14.17", "C 3.06 9.46 14.39", "C 3.06 6.33 14.61", "Ti 1.53 7.88 14.68", "Ti 1.53 4.96 15.47", "C 3.06 3.49 15.67", "Ti 1.53 1.95 16.02", "C 1.53 11.36 16.23", "Ti 3.06 9.85 16.51", "C 1.53 8.32 16.74", "Ti 3.06 6.88 17.20", "C 1.53 5.38 17.44", "Ti 3.06 3.86 17.82", "C 1.53 2.37 18.08", "Ti 1.53 11.78 18.36", "C 3.06 10.28 18.63", "Ti 1.53 8.80 18.95", "C 3.06 7.30 19.24", "Ti 1.53 5.80 19.60", "C 3.06 4.30 19.90", "Ti 1.53 2.79 20.20", "C 1.53 12.22 20.47", "Ti 3.06 10.73 20.75", "C 1.53 9.22 21.05", "Ti 3.06 7.72 21.35", "C 1.53 6.23 21.71", "Ti 3.06 4.72 22.00", "C 1.53 3.24 22.32", "Ti 1.53 12.67 22.59", "C 3.06 11.15 22.86", "Ti 1.53 9.66 23.12", "C 3.06 8.14 23.51", "Ti 1.53 6.64 23.74", "C 3.06 5.20 24.21", "Ti 1.53 3.67 24.44", "C 1.53 13.09 24.72", "Ti 3.06 11.58 24.93", "C 1.53 10.03 25.27", "Ti 3.06 8.56 25.47", "Ti 3.06 5.64 26.26", "C 1.53 7.19 26.34", "C 1.53 4.07 26.55"]}, "notes_on_the_results": {"doubts": ["In r²SCAN, PBEsol and RPBE the cleaved cell is spin-polarised."]}, "run_times": ["search for the boundary's low forms, on the learned potential NEP89 (in LAMMPS) and the learned potential PET-MAD, 2 runs: 870 to 924 s each on 16 vCPUs (AMD EPYC).", "r²SCAN relaxation of the bulk, in our DFT code (2 atoms): 14 s on 16 vCPUs (AMD EPYC).", "r²SCAN relaxation of one form of the boundary, with single points of it and of the perfect crystal, in our DFT code, 3 runs (82 to 86 atoms): 176 to 296 s each on 16 vCPUs (AMD EPYC, Intel Xeon 6975P-C).", "r²SCAN relaxation of one form of the boundary, with single points of it and of the perfect crystal, in our DFT code (160 atoms): 522 s on 32 vCPUs (AMD EPYC 9755).", "r²SCAN single points of the bicrystal and the perfect crystal, in our DFT code (86 atoms): 1,567 s on 16 vCPUs (Intel Xeon).", "search for the weakest cut, on the learned potential PET-MAD (86 atoms): 92 s on 16 vCPUs (Intel Xeon).", "r²SCAN relaxation and single point of the cleaved cell, in our DFT code (86 atoms): 6,017 s on 16 vCPUs (Intel Xeon).", "PBEsol relaxation of the bulk, in our DFT code (2 atoms): 14 s on 16 vCPUs (AMD EPYC).", "PBEsol single points of the bicrystal and the perfect crystal, in our DFT code (86 atoms): 46 s on one H100.", "PBEsol single point of the cleaved cell, in our DFT code (86 atoms): 49 s on one H100.", "RPBE relaxation of the bulk, in our DFT code (2 atoms): 12 s on 16 vCPUs (AMD EPYC).", "RPBE single points of the bicrystal and the perfect crystal, in our DFT code (86 atoms): 38 s on one H100.", "RPBE single point of the cleaved cell, in our DFT code (86 atoms): 43 s on one H100.", "r²SCAN single points of the bicrystal and the perfect crystal, in our DFT code, 2 runs (82 to 160 atoms): 48 to 82 s each on one H100.", "search for the perfect crystal's weakest flat cut, on the learned potential PET-MAD (48 atoms): 32 s on 8 vCPUs (Intel Xeon).", "r²SCAN relaxation and single point of the cleaved cell, in our DFT code, 2 runs (48 atoms): 55 to 72 s each on one H100."]}